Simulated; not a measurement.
{"formula": "CsAtBr4", "space_group": "C2/c", "property": "band gap", "method": {"name": "HSE06, without phonons or spin–orbit coupling, but for the values that name the coupling", "program": "dft", "known_error": "We have no test against measurement on compounds of Po or At, and in our tests on 56 of Tl, Pb or Bi, HSE06 without spin–orbit coupling missed the measured gap by 0.5 eV on average, and was usually too wide."}, "notes": ["HSE06's band edges were sought on its k-mesh, at points where the ground state's bands lie at or near their edges, and where its own levels pointed to a narrower gap. So a place that symmetry doesn't fix is usually taken from those bands, and is only rough.", "The change that spin–orbit coupling makes to the gap is from HSE06 made self-consistent with it.", "In our tests on 16 gaps under 4 eV, HSE06 with the coupling was 0.2 eV narrower than measured on average, and it can be 1 eV narrower in an ionic crystal.", "Coordinates of k are in the reciprocal axes of the conventional cell.", "The remaining notes are on the crystal's structure and ground state.", "Nearly all the compounds of At from which the hull is built are copies of like elements' compounds, so a missing competing phase is likelier than usual.", "Spin–orbit coupling, left out unless a result names it, is strong in At. In our r²SCAN tests it raised four astatides' formation energies by 0.2 eV per At atom, lowered KAtF₄'s by as much, and narrowed the astatides' gaps by up to 0.9 eV."], "values": {"band_gap_eV": 2.87, "gap_type": "direct", "valence_top_at": "near k = (0.46, 0.37, 0.14)", "conduction_bottom_at": "near k = (0.46, 0.37, 0.14)", "least_direct_gap_eV": 2.87, "band_gap_with_spin_orbit_eV": 2.62, "least_direct_gap_with_spin_orbit_eV": 2.62}, "structure": {"cell": {"a": 13.254, "b": 6.176, "c": 11.276, "beta": 96.46}, "sites": [["Cs", "4e", 0, 0.2503, 0.25], ["At", "4c", 0.25, 0.25, 0], ["Br", "8f", 0.0461, 0.2462, 0.923], ["Br", "8f", 0.2238, 0.0917, 0.6515]], "relaxed_in": "r²SCAN+rVV10", "starting_structure": "a guess, made by putting other elements into another crystal's structure, with its cell estimated from like compounds, by learned potentials and a fit to DFT's volumes"}, "ground_state": {"method": "r²SCAN+rVV10", "program": "dft", "energy_above_hull_meV_per_atom": 0, "band_gap_eV": 2.18, "band_gap_with_spin_orbit_eV": 1.95, "magnetic_order": "none"}, "run_times": {"this_property": ["HSE06 single point with band energies, 2 runs (12 atoms): 29 s (9 k-points, bands at 3 k-points) and 61 s (24 k-points, bands at 6 k-points) on 16 vCPUs (Intel Xeon).", "HSE06+SOC single point with band energies (12 atoms, 9 k-points, bands at 3 k-points): 11 min on 16 vCPUs (Intel Xeon).", "Together these used 3.3 vCPU-hours."]}}